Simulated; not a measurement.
{"series": "Adsorption of the hydrides of C, N, O and F on bare α-quartz SiO₂(0001), closed by siloxane bridges, beyond DFT", "what_changes": "the element", "about": "These values are gathered from the members' own records, and the series may have further members that aren't given here. A pair of members is compared in the methods that have both. The methods disagree on it if two put it in opposite orders, each by more than any stated margin, and it's otherwise too close to tell if one is within that margin. Signs are counted likewise. A percentage is null where the mean size is within the margin. Agreement between methods doesn't show that they're right.", "quantities": [{"quantity": "adsorption energy, in eV", "methods_and_checks": ["Plane-wave PAW DFT, with one adsorbate in a periodic slab's cell. A learned potential proposed the poses, r²SCAN+rVV10 relaxed the best, and the other functionals took its lowest structure, which they relaxed again on metals and left as it was elsewhere, so another form may be lower in them. Each value is for the lowest structure found in which the adsorbate stays whole, counted from the clean slab and the free adsorbate, and is negative for binding. A member that reacted in every start, or in effect in its lowest structure, is missing. Reactions weren't searched for and no barrier was calculated, so a member with no remark on a lower product may be only metastable too. Members can also differ in their cell, as each one's coverage shows, and unlike surfaces in their slab's thickness and in how fully they're ended. The methods beyond DFT are single points on r²SCAN+rVV10's structures. The RPA takes the whole slab and PBEsol's orbitals, and rSE adds renormalised single excitations. A CCSD(T)-corrected value is RPA+rSE's on the slab, or failing that r²SCAN+rVV10's, plus CCSD(T)'s difference from it on a capped cluster."], "members": [{"member": "NH3", "note": "0.7 per nm²; no bond to the surface; in r²SCAN+rVV10 its class is unchecked against measurements; in CCSD(T) its class is unchecked against measurements", "CCSD(T)-corrected": -0.16, "RPA+rSE": -0.19, "RPA": -0.12, "r²SCAN+rVV10": -0.2, "rev-vdW-DF2": -0.17, "RPBE-D3": -0.16, "HSE06-D3": -0.19, "ωB97M-V": -0.21}, {"member": "H2O", "note": "0.7 per nm²; no bond to the surface; in r²SCAN+rVV10 its class is unchecked against measurements; in CCSD(T) its class is unchecked against measurements", "CCSD(T)-corrected": -0.16, "RPA+rSE": -0.18, "RPA": -0.13, "r²SCAN+rVV10": -0.2, "rev-vdW-DF2": -0.17, "RPBE-D3": -0.2, "HSE06-D3": -0.18, "ωB97M-V": -0.19}, {"member": "HF", "note": "0.7 per nm²; hydrogen-bonded; in r²SCAN+rVV10 its class is unchecked against measurements; in CCSD(T) its class is unchecked against measurements", "CCSD(T)-corrected": -0.2, "RPA+rSE": -0.22, "RPA": -0.16, "r²SCAN+rVV10": -0.26, "rev-vdW-DF2": -0.22, "RPBE-D3": -0.22, "HSE06-D3": -0.22, "ωB97M-V": -0.23}], "agreement": {"margin": 0.05, "all methods": {"on_each_member's_sign": {"agree": 3, "disagree": 0}, "on_each_pair's_order": {"agree": 0, "disagree": 0, "too_close_to_tell": 3}}, "RPA+rSE against CCSD(T)-corrected": {"on_each_member's_sign": {"agree": 3, "disagree": 0}, "on_each_pair's_order": {"agree": 0, "disagree": 0, "too_close_to_tell": 3}, "mean_difference": -0.0233, "mean_absolute_difference_as_percent_of_the_mean_size": 13.5, "mean_absolute_difference_in_changes_between_members_as_percent_of_their_mean_size": null}, "RPA against CCSD(T)-corrected": {"on_each_member's_sign": {"agree": 3, "disagree": 0}, "on_each_pair's_order": {"agree": 0, "disagree": 0, "too_close_to_tell": 3}, "mean_difference": 0.0367, "mean_absolute_difference_as_percent_of_the_mean_size": 21.2, "mean_absolute_difference_in_changes_between_members_as_percent_of_their_mean_size": null}, "r²SCAN+rVV10 against CCSD(T)-corrected": {"on_each_member's_sign": {"agree": 3, "disagree": 0}, "on_each_pair's_order": {"agree": 0, "disagree": 0, "too_close_to_tell": 3}, "mean_difference": -0.0467, "mean_absolute_difference_as_percent_of_the_mean_size": 26.9, "mean_absolute_difference_in_changes_between_members_as_percent_of_their_mean_size": null}, "rev-vdW-DF2 against CCSD(T)-corrected": {"on_each_member's_sign": {"agree": 3, "disagree": 0}, "on_each_pair's_order": {"agree": 0, "disagree": 0, "too_close_to_tell": 3}, "mean_difference": -0.0133, "mean_absolute_difference_as_percent_of_the_mean_size": 7.7, "mean_absolute_difference_in_changes_between_members_as_percent_of_their_mean_size": null}, "RPBE-D3 against CCSD(T)-corrected": {"on_each_member's_sign": {"agree": 3, "disagree": 0}, "on_each_pair's_order": {"agree": 0, "disagree": 0, "too_close_to_tell": 3}, "mean_difference": -0.02, "mean_absolute_difference_as_percent_of_the_mean_size": 11.5, "mean_absolute_difference_in_changes_between_members_as_percent_of_their_mean_size": null}, "HSE06-D3 against CCSD(T)-corrected": {"on_each_member's_sign": {"agree": 3, "disagree": 0}, "on_each_pair's_order": {"agree": 0, "disagree": 0, "too_close_to_tell": 3}, "mean_difference": -0.0233, "mean_absolute_difference_as_percent_of_the_mean_size": 13.5, "mean_absolute_difference_in_changes_between_members_as_percent_of_their_mean_size": null}, "ωB97M-V against CCSD(T)-corrected": {"on_each_member's_sign": {"agree": 3, "disagree": 0}, "on_each_pair's_order": {"agree": 0, "disagree": 0, "too_close_to_tell": 3}, "mean_difference": -0.0367, "mean_absolute_difference_as_percent_of_the_mean_size": 21.2, "mean_absolute_difference_in_changes_between_members_as_percent_of_their_mean_size": null}}}]}